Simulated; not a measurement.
{"material": "Fm-3m BaSe(100) on I4₁/amd HfSiO₄(110)", "family": "junctions of semiconductors and insulators", "design": {"substrate": "HfSiO4", "film": "BaSe", "fit": 1}, "method": "One abrupt interface between two stoichiometric slabs in vacuum, at 0 K, with the film strained to the substrate. Each crystal was relaxed beforehand in r²SCAN+rVV10 in VASP. The learned potential PET-MAD ranked its faces and endings, and with D3 chose the arrangement, and but for a ferromagnet set the film's thinning and inner displacements and each slab's far face, which DFT holds as they are. r²SCAN+rVV10 in our DFT code (PAW, 480 eV, dipole correction) relaxed up to 6 Å on each side of the interface, and the same atoms of each slab alone, for up to three pairs of endings. The values are those of the pair with the highest work of separation less what its two cuts cost in the potential. Band edges are those of the unstrained bulk crystals in HSE06, plus any spin–orbit shift from r²SCAN in VASP, lined up by the atoms' potentials in each slab's middle, and followed to the interface along any field there.", "check_against_measurements": {"summary": "The valence offsets were compared with published measurements on 103 pairs, whatever face was measured, and the conduction offsets on 40, many of them derived from measured gaps. They were 0.91 and 0.93 eV off (root mean square). Half of the valence offsets were within 0.38 eV, but 19 missed by over 1 eV, and the worst by 3.9 eV. Sorted afterwards, those with a face that is said to be made neutral by a partly filled plane, or with a warning of a field, did no better than predicting no change, and those with a gap of over 6 eV were about 1.2 eV off. The work and the dipole are unchecked. About a fifth of the library was added after this comparison: most of its magnets, ordered alloys and semimetals, every crystal of over 24 atoms, and those with Pr, Nd or a noble gas.", "properties": {"valence offset": {"bar": "missed, with a mean error in a change of 0.92 eV, against a bar of 0.35 and 1.76 for predicting no change", "least_change_taken_as_resolved": "0.95 eV"}, "conduction offset": {"bar": "missed, with a mean error in a change of 0.70 eV, against a bar of 0.35 and 1.42 for predicting no change", "least_change_taken_as_resolved": "0.95 eV"}}}, "known_limit": "Our DFT code often warns that a k-mesh, which is shifted off Γ, lacks the crystal's symmetry. For 107 bulk crystals with that warning, the HSE06 gaps were within 0.1 eV of VASP's. Its effect on the slabs is untested.", "warnings": ["Nothing tests whether the two crystals would react, or whether this interface could be grown. Other faces, endings or oxygen contents can give very different values."], "substrate": {"formula": "HfSiO4", "space_group": "I4_1/amd", "lattice_lengths_A": [6.557, 6.557, 5.963], "face": "(110)", "cells_in_the_ending": 1, "outer_planes_before_relaxing": "O₂, HfSi at 0.9 Å, O₂ at 1.7 Å, O₂ at 2.3 Å", "hse06_gap_eV": 7.29, "spin_orbit_coupling_included": true, "bare_ionisation_energy_eV": 9.47, "bare_electron_affinity_eV": 2.18}, "film": {"formula": "BaSe", "space_group": "Fm-3m", "lattice_lengths_A": [6.609, 6.609, 6.609], "face": "(100)", "cells_in_the_ending": 1, "outer_planes_before_relaxing": "BaSe, BaSe at 3.3 Å", "hse06_gap_eV": 2.67, "spin_orbit_coupling_included": true, "bare_ionisation_energy_eV": 4.62, "bare_electron_affinity_eV": 1.95}, "fit": "4 cells of BaSe(100) on 3 of HfSiO₄(110), with [01-1] along [1-10], in 82.9 Å² and 192 atoms; the film is strained by −0.8% and −4.3% in the plane and +1.0% along its normal", "values": {"valence_offset_eV": 4.36, "conduction_offset_eV": -0.26, "work_of_separation_J_per_m2": 0.39, "shortest_distance_across_A": 2.81, "interface_dipole_eV": -0.49, "alignment": "straddling (type I), with the lower conduction edge in BaSe and the higher valence edge in BaSe"}, "standard_errors": {}, "definitions": {"valence_offset_eV": "The film's valence edge less the substrate's.", "conduction_offset_eV": "The film's conduction edge less the substrate's.", "work_of_separation_J_per_m2": "The energy to part the interface into two relaxed slabs, with the film still strained.", "shortest_distance_across_A": "The shortest distance between an atom of the substrate and one of the film.", "interface_dipole_eV": "How far joining raises the film's levels against the substrate's, from where a common vacuum level puts them."}, "search": ["the learned potential PET-MAD, with D3's dispersion, relaxed 32 placings, and has a work of separation of 0.55 J/m² for this one", "HfSiO₄ ends, before relaxing and in one cell of its face, in O₂, HfSi at 0.9 Å, O₂ at 1.7 Å, O₂ at 2.3 Å", "BaSe ends, before relaxing and in one cell of its face, in BaSe, BaSe at 3.3 Å"], "other_endings": [], "bonding": "shortest distance across 2.81 Å (Ba–O, the film's atom first); contacts within 1.17 times their covalent radii and 0.7 Å of both atoms' shortest: Ba–O 7.2 per nm² at 2.81–3.28 Å, Ba–Si 1.2 per nm² at 3.51 Å, Ba–Hf 1.2 per nm² at 3.84 Å", "structure": {"cell_A": [[-7.8, 5.015, 0.0], [-0.937, -10.03, 0.0], [0.0, 0.0, 51.2]], "symbols": "O O Hf Si O O O O Hf Si O O O O Hf Si O O O O Hf Si O O O O Hf Si O O O O Hf Si O O O O Hf Si O O O O Hf Si O O O O Hf Si O O O O Hf Si O O O O Hf Si O O O O Hf Si O O O O Hf Si O O O O Hf Si O O O O Hf Si O O O O Hf Si O O O O Hf Si O O O O Hf Si O O O O Hf Si O O O O Hf Si O O O O Hf Si O O O O Hf Si O O O O Hf Si O O O O Hf Si O O Ba Se Ba Se Ba Se Ba Se Ba Se Ba Se Ba Se Ba Se Ba Se Ba Se Ba Se Ba Se Ba Se Ba Se Ba Se Ba Se Ba Se Ba Se Ba Se Ba Se Ba Se Ba Se Ba Se Ba Se", "substrate_atoms": 144, "positions_from_the_learned_potential_A": [[-6.86, 1.08, 6.76], [-4.15, -1.09, 6.75], [-0.47, -5.02, 7.81], [-6.66, 2.51, 7.55], [-8.0, 2.21, 8.5], [-3.03, -2.2, 8.52], [-1.91, -4.59, 9.19], [-1.33, -0.42, 9.2], [-1.61, -2.51, 10.01], [-5.51, 0.0, 10.05], [-3.36, -3.65, 10.9], [-7.66, 3.65, 10.9], [-2.62, -1.36, 11.49], [-0.6, -3.65, 11.49], [-6.66, 2.51, 12.36], [-0.47, -5.02, 12.36], [-4.06, -0.44, 13.21], [-6.96, 0.44, 13.21], [-0.31, -2.07, 13.82], [-2.92, -2.95, 13.82], [-5.51, -0.0, 14.68], [-1.61, -2.51, 14.68], [-1.75, -1.14, 15.53], [-1.47, -3.88, 15.53], [-6.52, 1.14, 16.14], [-4.51, -1.14, 16.14], [-0.47, -5.02, 16.99], [-6.66, 2.51, 16.99], [-7.96, 2.07, 17.85], [-3.06, -2.07, 17.85], [-1.92, -4.57, 18.45], [-1.3, -0.44, 18.45], [-1.61, -2.51, 19.31], [-5.51, -0.0, 19.31], [-3.36, -3.66, 20.21], [-7.66, 3.66, 20.2], [-2.62, -1.37, 20.79], [-0.61, -3.65, 20.79], [-6.65, 2.51, 21.63], [-0.48, -5.01, 21.62], [-4.06, -0.43, 22.48], [-6.98, 0.44, 22.5], [-0.28, -2.16, 23.14], [-2.96, -2.84, 23.15], [-3.21, -5.02, 23.88], [-1.61, -2.51, 24.07], [-1.43, -1.13, 24.94], [-1.79, -3.89, 24.93], [-2.28, -8.95, 6.76], [-6.44, 3.93, 6.75], [-2.76, -0.0, 7.81], [-2.08, -7.52, 7.55], [-3.43, -7.82, 8.5], [-5.32, 2.81, 8.52], [-4.19, 0.43, 9.19], [-4.55, -5.44, 9.2], [-4.84, -7.52, 10.01], [-0.94, -10.03, 10.05], [-5.64, 1.36, 10.9], [-3.09, -6.38, 10.9], [-5.84, -6.38, 11.49], [-2.89, 1.36, 11.49], [-2.08, -7.52, 12.36], [-2.76, -0.0, 12.36], [-7.28, -5.46, 13.21], [-1.45, 0.44, 13.21], [-3.53, -7.08, 13.82], [-5.2, 2.07, 13.82], [-0.0, 0.0, 14.68], [-4.84, -7.52, 14.68], [-4.98, -6.15, 15.53], [-3.76, 1.14, 15.53], [-1.94, -8.89, 16.14], [-6.8, 3.88, 16.14], [-2.76, 0.0, 16.99], [-2.08, -7.52, 16.99], [-3.38, -7.96, 17.85], [-5.35, 2.95, 17.85], [-4.21, 0.44, 18.45], [-4.53, -5.46, 18.45], [-4.84, -7.52, 19.31], [-0.0, 0.0, 19.31], [-5.64, 1.35, 20.21], [-3.09, -6.37, 20.21], [-5.85, -6.38, 20.81], [-2.88, 1.36, 20.79], [-2.08, -7.52, 21.65], [-2.74, -0.0, 21.62], [-7.29, -5.42, 22.53], [-1.45, 0.42, 22.52], [-3.51, -7.21, 23.18], [-5.24, 2.21, 23.2], [-5.51, -0.0, 23.81], [-3.9, 2.48, 24.15], [-4.56, -6.16, 25.02], [-4.15, 1.06, 24.95], [-4.57, -3.94, 6.76], [-1.86, -6.1, 6.75], [-5.98, -5.02, 7.81], [-4.37, -2.51, 7.55], [-5.72, -2.8, 8.5], [-0.75, -7.22, 8.52], [-7.42, -4.59, 9.19], [-6.84, -0.42, 9.2], [-7.13, -2.51, 10.01], [-3.23, -5.01, 10.05], [-1.07, -8.67, 10.9], [-5.38, -1.36, 10.9], [-8.13, -1.36, 11.49], [-6.12, -3.65, 11.49], [-4.37, -2.51, 12.36], [-5.98, -5.02, 12.36], [-1.77, -5.46, 13.21], [-4.68, -4.57, 13.21], [-5.82, -2.07, 13.82], [-8.43, -2.95, 13.82], [-3.22, -5.02, 14.68], [-7.12, -2.51, 14.68], [-7.26, -1.14, 15.53], [-6.99, -3.88, 15.53], [-4.23, -3.88, 16.14], [-2.22, -6.15, 16.14], [-5.98, -5.02, 16.99], [-4.37, -2.51, 16.99], [-5.67, -2.95, 17.85], [-0.78, -7.08, 17.85], [-7.43, -4.57, 18.45], [-6.82, -0.44, 18.45], [-7.12, -2.51, 19.31], [-3.22, -5.02, 19.31], [-1.07, -8.68, 20.21], [-5.38, -1.35, 20.2], [-8.15, -1.37, 20.8], [-6.1, -3.66, 20.8], [-4.38, -2.52, 21.63], [-5.98, -5.02, 21.65], [-1.78, -5.43, 22.51], [-4.68, -4.6, 22.55], [-5.8, -2.2, 23.17], [-8.46, -2.81, 23.2], [-0.01, -0.01, 23.88], [-7.13, -2.49, 24.15], [-6.86, -1.07, 24.95], [-7.38, -3.88, 25.01], [-0.83, -5.66, 44.43], [-5.47, -0.01, 44.45], [-5.47, -0.02, 41.17], [-0.83, -5.66, 41.17], [-0.84, -5.66, 37.82], [-5.48, -0.02, 37.82], [-5.48, -0.02, 34.49], [-0.84, -5.66, 34.49], [-0.85, -5.66, 31.12], [-5.48, -0.02, 31.17], [-5.48, -0.02, 27.75], [-0.9, -5.68, 27.96], [-4.73, -3.15, 44.43], [-1.57, -2.52, 44.45], [-1.57, -2.52, 41.17], [-4.73, -3.15, 41.17], [-4.74, -3.15, 37.82], [-1.58, -2.53, 37.82], [-1.58, -2.53, 34.49], [-4.74, -3.15, 34.49], [-4.72, -3.14, 31.07], [-1.58, -2.52, 31.21], [-1.58, -2.52, 27.65], [-4.7, -3.15, 27.8], [-2.31, 0.61, 44.43], [-7.89, -3.78, 44.45], [-7.89, -3.78, 41.17], [-2.31, 0.61, 41.17], [-2.32, 0.61, 37.82], [-7.9, -3.78, 37.82], [-7.9, -3.78, 34.49], [-2.32, 0.61, 34.49], [-2.31, 0.61, 31.12], [-7.87, -3.78, 31.23], [-7.85, -3.75, 27.83], [-2.27, 0.63, 27.97], [-6.21, 3.12, 44.43], [-3.99, -6.28, 44.45], [-3.99, -6.28, 41.17], [-6.21, 3.12, 41.17], [-6.22, 3.12, 37.82], [-4.0, -6.29, 37.82], [-4.0, -6.29, 34.49], [-6.22, 3.12, 34.49], [-6.24, 3.11, 31.07], [-4.03, -6.28, 31.23], [-4.05, -6.31, 27.83], [-6.27, 3.11, 27.78]], "relaxed_positions_A": [[-6.86, 1.08, 6.76], [-4.15, -1.09, 6.75], [-0.47, -5.02, 7.81], [-6.66, 2.51, 7.55], [-8.0, 2.21, 8.5], [-3.03, -2.2, 8.52], [-1.91, -4.59, 9.19], [-1.33, -0.42, 9.2], [-1.61, -2.51, 10.01], [-5.51, 0.0, 10.05], [-3.36, -3.65, 10.9], [-7.66, 3.65, 10.9], [-2.62, -1.36, 11.49], [-0.6, -3.65, 11.49], [-6.66, 2.51, 12.36], [-0.47, -5.02, 12.36], [-4.06, -0.44, 13.21], [-6.96, 0.44, 13.21], [-0.31, -2.07, 13.82], [-2.92, -2.95, 13.82], [-5.51, 0.0, 14.68], [-1.61, -2.51, 14.68], [-1.75, -1.14, 15.53], [-1.47, -3.88, 15.53], [-6.52, 1.14, 16.14], [-4.51, -1.14, 16.14], [-0.47, -5.02, 16.99], [-6.66, 2.51, 16.99], [-7.96, 2.07, 17.85], [-3.06, -2.07, 17.85], [-1.92, -4.57, 18.45], [-1.3, -0.44, 18.45], [-1.61, -2.51, 19.31], [-5.51, 0.0, 19.31], [-3.37, -3.65, 20.18], [-7.66, 3.65, 20.17], [-2.6, -1.37, 20.76], [-0.62, -3.65, 20.76], [-6.65, 2.52, 21.64], [-0.49, -5.01, 21.62], [-4.07, -0.45, 22.44], [-6.96, 0.45, 22.45], [-0.28, -2.16, 23.11], [-2.95, -2.85, 23.12], [-3.22, -4.99, 23.91], [-1.61, -2.51, 24.03], [-1.47, -1.12, 24.87], [-1.73, -3.91, 24.86], [-2.28, -8.95, 6.76], [-6.44, 3.93, 6.75], [-2.76, -0.0, 7.81], [-2.08, -7.52, 7.55], [-3.43, -7.82, 8.5], [-5.32, 2.81, 8.52], [-4.19, 0.43, 9.19], [-4.55, -5.44, 9.2], [-4.84, -7.52, 10.01], [-0.94, -10.03, 10.05], [-5.64, 1.36, 10.9], [-3.09, -6.38, 10.9], [-5.84, -6.38, 11.49], [-2.89, 1.36, 11.49], [-2.08, -7.52, 12.36], [-2.76, 0.0, 12.36], [-7.28, -5.46, 13.21], [-1.45, 0.44, 13.21], [-3.53, -7.08, 13.82], [-5.2, 2.07, 13.82], [0.0, 0.0, 14.68], [-4.84, -7.52, 14.68], [-4.98, -6.15, 15.53], [-3.76, 1.14, 15.53], [-1.94, -8.89, 16.14], [-6.8, 3.88, 16.14], [-2.76, 0.0, 16.99], [-2.08, -7.52, 16.99], [-3.38, -7.96, 17.85], [-5.35, 2.95, 17.85], [-4.21, 0.44, 18.45], [-4.53, -5.46, 18.45], [-4.84, -7.52, 19.31], [0.0, 0.0, 19.31], [-5.65, 1.37, 20.17], [-3.09, -6.38, 20.18], [-5.84, -6.37, 20.78], [-2.89, 1.36, 20.77], [-2.08, -7.52, 21.66], [-2.74, -0.01, 21.61], [-7.3, -5.43, 22.5], [-1.43, 0.42, 22.48], [-3.51, -7.22, 23.15], [-5.23, 2.2, 23.15], [-5.51, -0.0, 23.81], [-3.9, 2.47, 24.12], [-4.58, -6.16, 24.97], [-4.12, 1.03, 24.89], [-4.57, -3.94, 6.76], [-1.86, -6.1, 6.75], [-5.98, -5.02, 7.81], [-4.37, -2.51, 7.55], [-5.72, -2.8, 8.5], [-0.75, -7.22, 8.52], [-7.42, -4.59, 9.19], [-6.84, -0.42, 9.2], [-7.13, -2.51, 10.01], [-3.23, -5.01, 10.05], [-1.07, -8.67, 10.9], [-5.38, -1.36, 10.9], [-8.13, -1.36, 11.49], [-6.12, -3.65, 11.49], [-4.37, -2.51, 12.36], [-5.98, -5.02, 12.36], [-1.77, -5.46, 13.21], [-4.68, -4.57, 13.21], [-5.82, -2.07, 13.82], [-8.43, -2.95, 13.82], [-3.22, -5.02, 14.68], [-7.12, -2.51, 14.68], [-7.26, -1.14, 15.53], [-6.99, -3.88, 15.53], [-4.23, -3.88, 16.14], [-2.22, -6.15, 16.14], [-5.98, -5.02, 16.99], [-4.37, -2.51, 16.99], [-5.67, -2.95, 17.85], [-0.78, -7.08, 17.85], [-7.43, -4.57, 18.45], [-6.82, -0.44, 18.45], [-7.12, -2.51, 19.31], [-3.22, -5.02, 19.31], [-1.07, -8.67, 20.18], [-5.38, -1.37, 20.17], [-8.14, -1.36, 20.77], [-6.11, -3.66, 20.77], [-4.38, -2.52, 21.64], [-5.98, -5.02, 21.64], [-1.8, -5.44, 22.48], [-4.66, -4.6, 22.51], [-5.8, -2.2, 23.14], [-8.46, -2.81, 23.16], [-0.01, -0.02, 23.9], [-7.13, -2.48, 24.12], [-6.91, -1.04, 24.88], [-7.38, -3.88, 24.96], [-0.83, -5.65, 44.25], [-5.47, -0.01, 44.26], [-5.47, -0.01, 40.98], [-0.83, -5.65, 40.98], [-0.83, -5.65, 37.64], [-5.47, -0.01, 37.64], [-5.47, -0.01, 34.3], [-0.83, -5.65, 34.3], [-0.85, -5.66, 30.99], [-5.47, -0.02, 30.93], [-5.47, -0.01, 27.65], [-0.89, -5.69, 27.81], [-4.73, -3.14, 44.25], [-1.57, -2.51, 44.26], [-1.57, -2.52, 40.98], [-4.73, -3.14, 40.98], [-4.73, -3.14, 37.64], [-1.57, -2.52, 37.64], [-1.57, -2.52, 34.3], [-4.73, -3.14, 34.3], [-4.7, -3.13, 30.94], [-1.58, -2.52, 30.95], [-1.57, -2.52, 27.55], [-4.67, -3.13, 27.2], [-2.31, 0.62, 44.25], [-7.89, -3.77, 44.26], [-7.89, -3.77, 40.98], [-2.31, 0.62, 40.98], [-2.31, 0.62, 37.64], [-7.89, -3.77, 37.64], [-7.89, -3.77, 34.3], [-2.31, 0.62, 34.3], [-2.29, 0.63, 30.99], [-7.83, -3.79, 31.0], [-7.84, -3.75, 27.73], [-2.25, 0.66, 27.8], [-6.21, 3.13, 44.25], [-3.99, -6.28, 44.26], [-3.99, -6.28, 40.98], [-6.21, 3.13, 40.98], [-6.21, 3.12, 37.64], [-3.99, -6.28, 37.64], [-3.99, -6.28, 34.3], [-6.21, 3.12, 34.3], [-6.24, 3.11, 30.94], [-4.04, -6.26, 31.0], [-4.04, -6.3, 27.73], [-6.27, 3.11, 27.34]], "largest_force_eV_per_A": 0.045}, "run_times": ["structure search with the learned potential PET-MAD and D3 (192 atoms): 479 s on 16 vCPUs (AMD EPYC).", "r²SCAN+rVV10 potentials and edges of a bulk crystal in our DFT code, 2 runs (2 to 12 atoms): 7 s each on 16 vCPUs (AMD EPYC, Intel Xeon).", "HSE06 band edges of a bulk crystal in our DFT code, 2 runs (2 to 12 atoms): 6 to 29 s each on 16 vCPUs (AMD EPYC, Intel Xeon).", "r²SCAN+rVV10 relaxation of a slab in our DFT code, 3 runs (48 to 192 atoms): 24 to 627 s each on 16 vCPUs (AMD EPYC).", "r²SCAN+rVV10 single point of a slab in our DFT code (192 atoms): 360 s on 60 vCPUs (AMD EPYC).", "r²SCAN+rVV10 single point of a slab in our DFT code, 2 runs (48 to 144 atoms): 57 to 254 s each on 16 vCPUs (AMD EPYC, Intel Xeon)."]}